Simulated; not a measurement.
{"interface": "coincidence interface of IrAl(110) with Ta-terminated WC-type TaN(0001)", "series": ["Clean interfaces of IrAl(110) with liners and caps", "Clean interfaces of conductors with Ta-terminated WC-type TaN(0001)"], "method": "Plane-wave PAW r²SCAN in our DFT code, at 0 K, with a smooth cutoff centred on 570 eV. The cell is a superlattice of 220 atoms and 114 Å², with no vacuum. The wire, IrAl, has its own lattice, and its partner is strained to fit. The atoms and the period were relaxed with 3×2 k-points in the plane and 0.25 eV of Gaussian smearing. The works are from single points with 4×4 k-points and 0.2 eV, extrapolated to no smearing, each with a search for lower electronic states, magnetic ones included. The superlattice's k-points are staggered along z on purpose, for which our DFT code can warn of an asymmetric mesh. A parted cell has 13 Å of vacuum and a dipole correction, and was shaken and relaxed, with the atoms at the superlattice's second interface held. No reconstruction of a bare face was searched for. r²SCAN+rVV10, PBEsol and RPBE are single points on those structures, scaled to their own volumes of IrAl.", "search": "The learned potentials PET-MAD-XS and PET-MAD proposed forms of a slab, in three independent searches. They made 62 relaxations and 160 short anneals, over translations of one crystal and over the number of IrAl formula units at the interface. DFT's low forms then had 4 anneals of 20 ps on another learned potential. The orientation and the partner's termination were chosen, and not searched. The interface was kept sharp, so mixing and reaction weren't tried. The wire's termination was chosen too, and it kept its formula, though a real interface may be richer in one of its elements. r²SCAN relaxed 4 of the forms. The lowest (on the finer mesh, where several were close), or a more symmetric one within 0.03 eV of it, was closed into the superlattice, whose second interface is as cut. That was relaxed again when shaken. Nothing there was over 0.05 eV lower.", "known_errors": "On the same structures of nine interfaces with small repeats and no magnetic metal, two of them with compound wires, VASP's r²SCAN (with rVV10 for one), on other k-points, gave works of separation within 0.05 J/m², and within 1.4%, of our DFT code's. In 12 interfaces with elemental wires that were drawn at random, and in five on SiO2, further anneals of twice the length, from another seed, found no form over 0.05 eV lower. No conductor's thickness was tested. A real liner is often amorphous, off its formula, oxidised or mixed with the wire, and a small cell has no widely spaced misfit dislocations.", "lab_check": "This sort missed its lab check, of works of adhesion. Differences between pairs were off by 1.35 J/m², or 143% of their measured size. Ours was the weakest of the one to three interfaces that we calculated for a pair. Those are at 0 K, and their bare faces can be far more reactive than real ones, while most measurements were made hot.", "doubts": ["The partner is strained by up to 4.2%, which a thick film wouldn't be.", "Some of these results are doubtful; see the notes after them."], "works": {"about": "The work of adhesion parts the two materials, and leaves a perfect face of IrAl. It's also the work of separation. The last work parts the wire itself, and leaves its 18 nearest atoms in the cell on the partner, in the nearest minimum.", "work_of_adhesion_J_m2": {"r²SCAN": 4.76, "r²SCAN+rVV10": 5.39, "PBEsol": 4.89, "RPBE": 4.09}, "work_of_parting_within_the_wire_J_m2": {"r²SCAN": 3.9, "r²SCAN+rVV10": 4.5, "PBEsol": 4.01, "RPBE": 3.2}, "weaker_cut_by_the_works_of_separation_and_of_parting": {"within the wire": ["r²SCAN", "r²SCAN+rVV10", "PBEsol", "RPBE"]}}, "r²SCAN": {"surface_cells_of_wire_and_partner": [9, 16], "angle_between_their_shortest_lattice_vectors_deg": 5.9, "wire_strain_percent": 0, "partner_principal_strains_percent": [-0.4, -4.2], "wire_thickness_A": 13.0, "partner_thickness_A": 11.1, "wire_atoms_in_a_full_layer": 18, "wire_atoms_added_at_the_interface": 0, "wires_outer_layers": [{"atoms": 18, "spacing_from_the_partners_first_layer_A": 2.38}], "pairs_across_the_interface": {"Al-N": {"shortest_A": 3.87}, "Al-Ta": {"shortest_A": 2.74, "within_3.49_A": {"pairs_per_nm2": 24.5, "mean_A": 2.96}}, "Ir-N": {"shortest_A": 3.82}, "Ir-Ta": {"shortest_A": 2.73, "within_3.73_A": {"pairs_per_nm2": 27.2, "mean_A": 3.01}}}, "layers": {"the wire's first layer": {"Al": {"atoms": 9, "bader_charge_e": 2.09, "range_of_heights_A": 0.07}, "Ir": {"atoms": 9, "bader_charge_e": -2.44, "range_of_heights_A": 0.14}}, "the partner's first layer": {"Ta": {"atoms": 16, "bader_charge_e": 1.0, "range_of_heights_A": 0.1}}, "the wire's middle": {"Al": {"atoms": 18, "bader_charge_e": 2.33}, "Ir": {"atoms": 18, "bader_charge_e": -2.27}}, "the partner's middle": {"N": {"atoms": 16, "bader_charge_e": -1.66}, "Ta": {"atoms": 32, "bader_charge_e": 1.67}}}, "work_functions_of_the_bare_faces_eV": {"wire": 5.11, "partner, as strained": 5.17}, "sum_of_the_sizes_of_the_atoms_moments_muB": {"joined": 0.0, "parted between the materials": 1.5, "parted within the wire": 0.0}, "with_more_or_fewer_of_the_wires_atoms": {"about": "These are on the relaxations' mesh, with atoms taken from or given to bulk IrAl. The search's slabs have only about 8 Å of the wire, with a free face, and could slide and rebuild.", "lowest_slab_found_by_atoms_added_eV": {"-2": 2.67, "0": 0.0, "+2": 9.08}}}, "structure": {"about": "The superlattice's repeat, relaxed in r²SCAN, in Å. The interface is at z = 12.06, with the wire below it, and x is the wire's [001].", "cell": [[8.981, 4.234, 0.0], [-8.981, 8.467, 0.0], [-0.547, 1.34, 24.128]], "atoms": ["Ir -0.781 4.679 0.174", "Ir -3.800 4.729 0.184", "Ir 2.211 8.989 0.209", "Al -2.272 6.851 0.223", "Al 0.721 6.828 0.224", "Al 3.760 6.801 0.234", "Ir -0.743 9.007 0.238", "Al -5.242 6.853 0.241", "Ir 2.305 4.663 0.249", "Ir -3.690 8.994 0.253", "Al 0.787 11.089 0.253", "Al -2.178 2.548 0.258", "Al -2.155 11.092 0.263", "Ir -6.637 8.971 0.268", "Al 3.873 2.607 0.280", "Al 0.869 2.566 0.292", "Ir 8.356 4.711 0.299", "Ir 5.349 4.683 0.311", "Al -2.228 4.694 2.300", "Al 0.777 4.698 2.305", "Al 3.760 8.933 2.321", "Al 0.777 8.941 2.348", "Al 3.791 4.702 2.354", "Ir -0.727 6.819 2.368", "Ir 2.268 6.819 2.368", "Al -2.200 8.946 2.376", "Ir 5.274 6.819 2.386", "Ir -3.712 6.830 2.392", "Al 6.799 4.705 2.395", "Al -5.178 8.945 2.398", "Ir -0.697 2.580 2.406", "Al -8.167 8.941 2.408", "Ir -6.694 6.837 2.423", "Ir 2.310 2.576 2.435", "Ir -0.694 11.064 2.452", "Ir -3.677 11.050 2.457", "Al 0.786 6.817 4.469", "Ir -0.708 4.702 4.472", "Al 3.781 6.819 4.473", "Ir -3.702 4.704 4.475", "Al -2.207 6.818 4.483", "Al -2.202 2.588 4.487", "Ir 2.286 4.703 4.489", "Ir 2.286 8.937 4.489", "Al 0.796 2.588 4.507", "Al -5.199 6.820 4.508", "Ir -0.704 8.933 4.510", "Ir 5.283 4.705 4.517", "Al 0.792 11.054 4.529", "Al 3.794 2.587 4.529", "Ir -3.695 8.933 4.531", "Ir 8.279 4.706 4.537", "Al -2.196 11.053 4.538", "Ir -6.688 8.937 4.541", "Ir 2.293 6.821 6.580", "Al -2.195 4.703 6.584", "Ir -0.702 6.823 6.584", "Ir 5.286 6.816 6.591", "Al 3.794 8.937 6.593", "Al 0.793 4.704 6.593", "Ir -3.698 6.821 6.605", "Ir -0.704 2.582 6.612", "Al 0.796 8.938 6.614", "Al 3.782 4.704 6.614", "Ir 2.286 2.586 6.632", "Ir -6.695 6.819 6.634", "Al -2.203 8.938 6.634", "Al 6.774 4.701 6.639", "Ir -3.702 11.054 6.647", "Al -5.200 8.935 6.649", "Ir -0.708 11.052 6.650", "Al -8.194 8.933 6.653", "Ir -3.676 4.699 8.665", "Ir -0.692 4.713 8.669", "Ir 2.310 8.926 8.688", "Ir 2.289 4.719 8.697", "Al 0.815 6.824 8.713", "Ir -0.697 8.931 8.716", "Al 3.804 6.828 8.723", "Al -2.181 6.821 8.728", "Ir 5.270 4.714 8.729", "Ir -3.708 8.935 8.736", "Al -2.198 2.595 8.746", "Ir 8.254 4.702 8.753", "Ir -6.713 8.935 8.754", "Al -5.190 6.818 8.770", "Al 0.778 2.591 8.773", "Al 3.761 2.583 8.799", "Al 0.777 11.047 8.818", "Al -2.228 11.044 8.820", "Ir -3.632 6.798 10.811", "Ir -0.623 6.825 10.820", "Al 0.868 8.913 10.828", "Al 3.876 8.955 10.838", "Ir 2.348 6.853 10.852", "Al -2.150 4.741 10.859", "Al -2.180 8.899 10.865", "Ir 5.295 6.876 10.869", "Al 0.791 4.738 10.871", "Ir -6.681 6.778 10.878", "Al 3.742 4.735 10.882", "Ir -0.740 2.656 10.884", "Al -5.224 8.919 10.888", "Al -8.261 8.947 10.899", "Al 6.710 4.734 10.899", "Ir 2.214 2.640 10.912", "Ir -3.798 11.081 10.935", "Ir -0.786 11.033 10.948", "Ta 0.957 7.012 13.206", "Ta -1.859 7.278 13.220", "Ta 3.820 6.768 13.221", "Ta 6.682 6.533 13.234", "Ta -3.514 4.936 13.243", "Ta 0.534 2.065 13.247", "Ta -0.669 4.703 13.250", "Ta -4.597 7.577 13.251", "Ta 2.656 9.429 13.258", "Ta 2.192 4.469 13.262", "Ta -0.121 9.739 13.262", "Ta -5.638 10.288 13.264", "Ta -2.867 10.022 13.269", "Ta -7.325 7.892 13.283", "Ta 5.042 4.214 13.285", "Ta -1.122 12.415 13.304", "N -0.304 8.055 14.690", "N 2.504 7.777 14.690", "N 5.328 7.515 14.700", "N -0.825 3.035 14.710", "N -1.990 5.672 14.719", "N -3.092 8.337 14.719", "N -4.797 5.933 14.722", "N 1.993 2.791 14.723", "N 0.836 5.420 14.724", "N 1.399 10.453 14.734", "N -4.182 11.006 14.738", "N 3.669 5.164 14.739", "N -1.386 10.737 14.744", "N -5.874 8.616 14.747", "N 6.493 4.907 14.754", "N -8.662 8.884 14.758", "Ta 1.026 7.088 16.149", "Ta -1.779 7.354 16.152", "Ta -3.465 4.968 16.154", "Ta -0.655 4.708 16.158", "Ta 3.838 6.824 16.158", "Ta 2.711 9.467 16.161", "Ta -4.579 7.622 16.166", "Ta 2.159 4.449 16.168", "Ta -0.089 9.738 16.168", "Ta 6.651 6.565 16.170", "Ta -2.890 10.008 16.175", "Ta 0.482 2.073 16.178", "Ta -5.692 10.277 16.179", "Ta 4.973 4.188 16.183", "Ta -7.378 7.892 16.183", "Ta -1.199 12.392 16.192", "N -0.275 8.069 17.607", "N -1.964 5.683 17.610", "N 2.528 7.801 17.611", "N -4.767 5.950 17.613", "N -3.080 8.335 17.614", "N 0.841 5.418 17.617", "N 5.332 7.535 17.621", "N 1.410 10.452 17.623", "N -5.884 8.601 17.629", "N 3.649 5.155 17.631", "N -0.841 3.039 17.631", "N -1.395 10.717 17.632", "N 1.968 2.777 17.636", "N -4.202 10.981 17.637", "N -8.691 8.866 17.641", "N 6.460 4.894 17.642", "Ta -1.761 7.363 19.057", "Ta 1.038 7.095 19.061", "Ta -3.454 4.977 19.070", "Ta -4.567 7.628 19.071", "Ta 2.726 9.480 19.073", "Ta -0.654 4.707 19.075", "Ta 3.837 6.827 19.075", "Ta -0.077 9.746 19.079", "Ta 2.148 4.440 19.085", "Ta -2.887 10.007 19.087", "Ta -7.379 7.892 19.089", "Ta 6.639 6.561 19.090", "Ta -5.701 10.267 19.094", "Ta 4.956 4.177 19.096", "Ta 0.466 2.064 19.097", "Ta -1.212 12.385 19.098", "N -0.244 8.087 20.492", "N -3.048 8.346 20.498", "N 2.542 7.819 20.501", "N -1.950 5.707 20.502", "N -4.744 5.977 20.511", "N 0.834 5.423 20.512", "N -5.870 8.606 20.514", "N 3.621 5.139 20.525", "N 5.324 7.540 20.527", "N 0.279 13.097 20.529", "N 1.433 10.465 20.530", "N 6.431 4.882 20.532", "N -1.383 10.711 20.544", "N -4.211 10.957 20.553", "N -0.867 3.027 20.556", "N 1.943 2.751 20.558", "Ta -1.684 7.385 21.946", "Ta -4.498 7.653 21.966", "Ta 1.089 7.094 21.966", "Ta -3.432 4.993 21.979", "Ta -0.686 4.708 21.983", "Ta 2.780 9.493 21.986", "Ta 2.093 4.402 21.990", "Ta -7.346 7.911 21.991", "Ta 3.816 6.780 21.996", "Ta -1.227 12.380 22.002", "Ta -0.026 9.739 22.005", "Ta 4.907 4.146 22.007", "Ta -2.857 9.975 22.020", "Ta 6.559 6.486 22.028", "Ta -5.717 10.211 22.030", "Ta 0.398 1.987 22.042"]}, "notes_on_the_results": {"doubts": ["For the parted cell our DFT code warned of no_initial_moments (in r²SCAN and r²SCAN+rVV10)."]}, "run_times": ["search for the interface's forms with the learned potentials PET-MAD-XS and PET-MAD, 3 runs (184 atoms): 779 to 1,359 s each on 16 vCPUs (AMD EPYC).", "r²SCAN relaxation of a bulk crystal, in our DFT code, 2 runs (2 atoms): 8 to 18 s each on 8 vCPUs (AMD EPYC).", "r²SCAN relaxation, in our DFT code, 3 runs (182 to 186 atoms): 338 to 495 s each on 16 vCPUs (AMD EPYC).", "anneals by molecular dynamics, and relaxations with a learned potential, and not DFT (184 atoms): 474 s on one shared H100.", "r²SCAN relaxation, in our DFT code, 6 runs (184 to 220 atoms): 13 to 46 s each on one H200.", "search for the second interface's translation with the learned potential PET-MAD (220 atoms): 104 s on 8 vCPUs (AMD EPYC).", "r²SCAN single point, in our DFT code (220 atoms): 94 s on one H100.", "r²SCAN+rVV10 relaxation of a bulk crystal, in our DFT code (2 atoms): 10 s on 8 vCPUs (AMD EPYC).", "r²SCAN+rVV10 single point, in our DFT code, 2 runs (220 atoms): 90 to 1,065 s each on one H200.", "PBEsol relaxation of a bulk crystal, in our DFT code (2 atoms): 8 s on 8 vCPUs (AMD EPYC).", "PBEsol single point, in our DFT code (220 atoms): 57 s on one H100.", "RPBE relaxation of a bulk crystal, in our DFT code (2 atoms): 9 s on 8 vCPUs (AMD EPYC).", "RPBE single point, in our DFT code, 3 runs (220 atoms): 51 to 89 s each on one H200.", "r²SCAN single point, in our DFT code, 2 runs (220 atoms): 132 to 937 s each on one H200.", "PBEsol single point, in our DFT code, 2 runs (220 atoms): 80 to 92 s each on one H200.", "r²SCAN+rVV10 single point, in our DFT code (220 atoms): 146 s on one H100."]}